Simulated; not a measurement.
{"film": "amorphous In–Ga oxide (In:Ga = 1:2)", "defect": "a doubly ionised oxygen vacancy", "series": "Oxygen vacancies in whole cells of amorphous In–Ga–Zn oxides, from film to film", "method": "Plane-wave PAW DFT in our DFT code, at the one k-point (¼, ¼, ¼) and at the film's own fixed lattice. r²SCAN found the structures, with the middle of a smooth cutoff at 330 eV in the searches and then at 540 eV. HSE06, DD-PBE0 and HISS are single points at those structures, at 510 eV. DD-PBE0 has 1/ε∞ = 0.284 of exact exchange, by the film's calculated ε∞, and HISS is a double range-separated hybrid. An even number of electrons was relaxed without spin, and then tested for a lower magnetic state in r²SCAN, but not in the hybrids. \"HSE06, relaxed\" has each structure converged again in HSE06. The search alone was at the k-point (½, ½, ½). A site is named by the metals about its O in the perfect film. A vacancy's site is the O's place that is left over when all O are matched to those by the least movement. The vacancy was relaxed at every O, and again with each near O halfway into it. Further starts came from a learned potential, which relaxed nine hard shakes at every O, and annealed the 16 lowest sites for 16 ps at up to 900 K. The neutral vacancy was relaxed at every O and about the lowest ionised forms, with metals drawn together, but had no anneal of its own, which may raise the level. A neutral form counts only if it keeps its electrons, though one that gives them to the conduction band may lie lower. A minimum or a hop wasn't kept if its atoms that move over 0.5 Å (16 or more, for a neutral form) form a chain across the cell, and so join their own images. A glass can relax for good when it's disturbed. So at low or limiting minima the defect was undone and the film relaxed, and any gain of over 0.05 eV was added back there, and at each minimum that is nearer to that film than to the first. That test can miss a gain, so a low site may still owe some of its depth to one. It can also find a gain that a form hadn't taken, which puts that form too high. A vacancy's O was put back in its own place and in other holes, 24 of them for the lowest sites. Hops between those minima were then tried in rounds, the likeliest to carry the flow first, by nudged elastic bands, and each saddle was converged and relaxed down both sides. It gets the lesser of their gains, and lies no lower than either. A converged elastic band also joins its own ends, at its top, and a low one that failed to was run longer, with twice the images. A band can step over a narrow saddle or a gain, or pass through a minimum or a hop that spans the cell, and so may join its ends too low. A minimum's chain across the cell was counted from the first film. But once the search had ended, up to two refused minima of charge +2 were tested further, if they lay over 0.05 eV under the lowest and had no chain as counted from a film that had relaxed for good. Each was kept if it stayed that low after more tests for a gain, and also after allowing for its change against plain vacancies in a cell four times as large. A gain that those tests found was also added back at any kept minimum that is nearer to its film than to every earlier one. The long-range barrier is the top of the lowest way that was found from a site to its own periodic image, over the cell's lowest site, without the zero-point energy. The diffusivity D is that of one defect in equilibrium on the whole periodic network, as the mean of three axes. The search aims at the lowest way in any direction, so D is often that of one channel, which repeats from cell to cell. Rates are from harmonic transition-state theory with quantum modes and no thermal expansion, times Skodje and Truhlar's tunnelling factor for a parabolic barrier. A prefactor is one saddle's rate divided by exp(−barrier/kT), so it includes the zero-point energy, which the barrier leaves out. Every method's rate has r²SCAN's prefactor, in which any other mode within 15 cm⁻¹ of zero counts as 15. The modes are the whole cell's, at the search's settings. A site's share of the time includes its vibrations' free energy, and a rate from the lowest site counts only for that site's share. Only the sites and saddles that matter most were converged at 540 eV, and have their own hybrids and modes. The rest keep the search's energies, moved as those moved on average, though a hybrid can reorder them by a few tenths of an eV. A linear fit of ours, of the hybrids' energies to interatomic distances, then picked any further minima of charge +2 that a hybrid might put under the lowest, and up to three of those were converged too. One was passed over if it lay in another relaxed film, or if its own or a neighbour's undoing showed a gain in r²SCAN, or by that fit one of over half its depth in a hybrid. No value is the fit's. It also picked saddles to converge, where their assumed heights made a hybrid's way across seem too low or too high. A step's free energy is never taken as lower than that of either end. Where unconverged minima more than halved D in that way, the weightiest were converged too. A missed hop would make D too low, and a missed deeper site too high. A real film also has rarer and deeper sites than one cell, and other defects that trap, so fewer defects should move more slowly there. A formation energy has the Fermi level at the same method's conduction edge, with the atoms at rest, counts O from ½O₂ and H from ½H₂, and has Kumagai and Oba's correction for a charge's images, as the mean over the cell's converged structures at that charge. The level is the Fermi level at which the lowest forms that were found at the two charges tie, wherever they lie in the cell. It's counted from that edge, so one in the gap is negative. D is the vacancy's, as the net flow of O that it carries, and not a tracer's. D at the edge is for the Fermi level at the conduction edge, if the ionised vacancy freely becomes the cell's lowest neutral one, which is assumed not to move. That one's hops would raise it, and a lower neutral form would lower it. It leaves out the charge +1, and the change in vibrations between those two. In, Ga and Zn count as bonded to O within 2.65, 2.35 and 2.5 Å, and to H within 2.45, 2.2 and 2.25. A bond to O is broken or made if it passes that by 0.15 Å on both sides.", "film's_making": "The film is modelled by 8 cubic, periodic and stoichiometric cells of 180 atoms, with no surface and no hydrogen of their own. A learned potential cooled each from a melt, at 10 K/ps from 1,900 to 700 K, at no pressure. r²SCAN relaxed the cells to zero pressure, though a cube keeps a shear stress of about 1 GPa, and aged them: it put a vacancy (neutral, and +2) or a proton at each O, or a hydride beside each metal atom, relaxed, undid that and relaxed again, and kept any form that was over 0.04 eV lower with no O–O or metal–metal bond. A wider search can still find lower ones. A sputtered or ALD film isn't made so, and its structure may differ.", "known_errors": "An ionised vacancy's change fills much of so small a cell, so one cell's figures are rough. In six cells of different compositions, r²SCAN's search went on with more starts at every O, about 65% more hops and a longer anneal at 1,000 K. That found a lower way across in three, by 0.10 to 0.32 eV, and moved the barrier by 0.13 eV (root mean square; 9%) and D at 300 °C by 0.9 of a decade. In 12 cells the lowest site and the two weightiest saddles were converged again in a cell eight times as large, in r²SCAN at the lower cutoff and with no new search. The heights of 19 saddles moved by 0.27 eV (root mean square; 19% of the mean barrier), and by up to 0.8, while 5 didn't converge. None of those cells was of lowered density. A minimum that is nearer to several relaxed films than to the first takes the greatest of their gains, which may be too much. At the search's own sites every method takes r²SCAN's gain, which the lowest has in about a third of the cells. Some of a site's depth in a hybrid may be a gain of the film's that r²SCAN lacks. The remaining tests were of single hops in such films. At the full cutoff and with opposite finite differences, 12 hops' r²SCAN prefactors moved by 0.08 of a decade (root mean square; 20%), but the harmonic approximation itself wasn't tested. At the same structures, 31 r²SCAN barriers differed in VASP by 0.05 eV (root mean square; 6%). Against the RPA at the same structures, 36 barriers of defects with H were on average 12% lower in r²SCAN, and 7 to 8% in HSE06 and DD-PBE0, while HISS's scattered by 12%. For 24 of bare vacancies, the root mean square difference was 5% in HSE06 and DD-PBE0, 10% in r²SCAN and 14% in HISS.", "lab_check": "We found no measured barrier or rate that is known to be this defect's, so these values are unchecked. Models of films' anneals and transistors' drift that were built on like calculations have missed their tests against measurements.", "cell": {"name": "cell 5", "atoms": "In24 Ga48 O108", "side_Å": 13.04, "film's_density_g/cm³": 5.82, "defects_per_cm³": "5e+20"}, "search": "821 relaxations and 630 tried hops gave 551 minima and 286 saddles that were kept. Of those, 5 sites and 12 tops were converged at 540 eV and kept, which in r²SCAN at 300 °C have 80% of the defect's time and 90% of the resistance. The main ones are given.", "lowest_sites": [{"site": "O 99 (In2Ga)", "film's_change": {"furthest_move": "Ga by 2.59 Å", "move_over_0.5_Å": "3 Ga, 6 O and 4 In", "bonds_broken": "4 In–O and 2 Ga–O", "bonds_made": "8 In–O and 3 Ga–O"}, "over_the_lowest_eV": {"r²SCAN": 0.0, "HSE06": 0.05, "DD-PBE0": 0.08, "HISS": 0.21, "HSE06, relaxed": 0.06}, "share_of_the_defect's_time_in_r²SCAN": {"100 °C": "15%", "400 °C": "4%"}}, {"site": "O 101 (InGa2)", "film's_change": {"furthest_move": "Ga by 1.27 Å", "move_over_0.5_Å": "3 Ga and 9 O", "bonds_broken": "2 In–O and 7 Ga–O", "bonds_made": "1 In–O and 5 Ga–O"}, "over_the_lowest_eV": {"r²SCAN": 0.02, "HSE06": 0.0, "DD-PBE0": 0.0, "HISS": 0.0, "HSE06, relaxed": 0.0}, "share_of_the_defect's_time_in_r²SCAN": {"100 °C": "39%", "400 °C": "18%"}}, {"site": "O 136 (In2Ga)", "film's_change": {"furthest_move": "In by 0.87 Å", "move_over_0.5_Å": "4 In, 1 Ga and 7 O", "bonds_broken": "4 In–O and 5 Ga–O", "bonds_made": "7 In–O and 2 Ga–O"}, "over_the_lowest_eV": {"r²SCAN": 0.13, "HSE06": 0.32, "DD-PBE0": 0.38, "HISS": 0.59, "HSE06, relaxed": 0.34}, "share_of_the_defect's_time_in_r²SCAN": {"100 °C": "20%", "400 °C": "26%"}}], "lowest_way_across_in_r²SCAN": {"steps": 13, "sites": "O 125 (In2Ga2), O 118 (Ga2), O 101 (InGa2), O 136 (In2Ga), O 125 (In2Ga2)"}, "limiting_steps": [{"step": "O moves into the vacancy", "top": "a saddle", "sites": ["InGa2", "In2Ga"], "O_moves_Å": 1.54, "film's_change": {"furthest_move": "O by 1.54 Å", "move_over_0.5_Å": "1 O", "bonds_broken": "1 In–O and 1 Ga–O", "bonds_made": "1 Ga–O"}, "moving_O's_metals": "In at 2.04 Å (6 O), In at 2.04 Å (6 O)", "atoms_within_3.5_Å_of_the_moving_O_xyz": "O 0.00 0.00 0.00; In 1.12 1.66 0.40; In -1.95 -0.21 0.58; Ga -1.30 1.58 -1.98; O -1.45 0.87 2.37; O -2.50 1.49 -0.56; O 0.02 2.72 -1.28; Ga 0.04 0.00 3.02; O 1.58 0.91 2.41; O 2.72 0.83 -1.08; O -2.27 -1.90 -0.72; O 0.37 -2.94 -1.25; O 1.48 -0.77 -3.03; O -1.41 -1.56 2.78", "imaginary_wavenumber_cm⁻¹": 133, "over_the_lowest_site_eV": {"r²SCAN": 0.97, "HSE06": 1.15, "DD-PBE0": 1.23, "HISS": 1.52, "HSE06, relaxed": 1.17}, "prefactor_from_r²SCAN's_lowest_site_THz": {"100 °C": 78.0, "200 °C": 63.0, "300 °C": 56.0, "400 °C": 52.0}, "share_of_the_network's_resistance_in_r²SCAN": {"100 °C": "93%", "400 °C": "74%"}, "sets_the_barrier_in": ["HISS"]}, {"step": "O moves into the vacancy", "top": "a saddle", "sites": ["In2Ga", "In2Ga2"], "O_moves_Å": 1.9, "film's_change": {"furthest_move": "O by 2.02 Å", "move_over_0.5_Å": "4 O, 1 Ga and 2 In", "bonds_broken": "5 In–O and 3 Ga–O", "bonds_made": "4 In–O and 4 Ga–O"}, "moving_O's_metals": "Ga at 1.81 Å (4 O), Ga at 2.01 Å (6 O), In at 2.45 Å (6 O)", "atoms_within_3.5_Å_of_the_moving_O_xyz": "O 0.00 0.00 0.00; Ga 0.15 -1.80 0.17; Ga -0.26 1.35 1.47; In 2.38 0.57 0.07; Ga -0.22 0.10 -2.45; O 1.19 2.35 0.29; O 1.52 0.68 -2.06; O -1.67 2.25 0.53; O 1.63 -2.34 -0.78; O 1.10 0.74 2.73; O 0.58 -2.31 1.92; O -1.62 0.47 2.59; O -1.29 -2.80 -0.29; O -0.94 1.99 -2.26; O -0.18 -1.78 -2.68; O 2.96 -1.06 1.28; In -2.82 1.77 -1.03", "imaginary_wavenumber_cm⁻¹": 97, "over_the_lowest_site_eV": {"r²SCAN": 0.99, "HSE06": 1.18, "DD-PBE0": 1.28, "HISS": 1.65, "HSE06, relaxed": 1.19}, "prefactor_from_r²SCAN's_lowest_site_THz": {"100 °C": 3700.0, "200 °C": 2900.0, "300 °C": 2500.0, "400 °C": 2300.0}, "share_of_the_network's_resistance_in_r²SCAN": {"100 °C": "3%", "400 °C": "2%"}, "sets_the_barrier_in": ["r²SCAN", "HSE06", "DD-PBE0", "HSE06, relaxed"]}, {"step": "O moves into the vacancy", "top": "a saddle", "sites": ["In2Ga", "InGa2"], "O_moves_Å": 1.62, "film's_change": {"furthest_move": "O by 1.62 Å", "move_over_0.5_Å": "4 O and 1 In", "bonds_broken": "1 In–O and 3 Ga–O", "bonds_made": "2 In–O and 2 Ga–O"}, "moving_O's_metals": "In at 2.03 Å (6 O), In at 2.04 Å (6 O)", "atoms_within_3.5_Å_of_the_moving_O_xyz": "O 0.00 0.00 0.00; In 1.09 1.65 0.49; In -1.93 -0.24 0.61; Ga -1.35 1.58 -1.95; O -1.46 0.83 2.40; O -2.52 1.48 -0.51; O -0.02 2.70 -1.24; O 2.70 0.83 -1.01; O -2.28 -1.91 -0.69; O 1.58 0.91 2.50; Ga 0.05 -0.01 3.11; O 0.32 -2.95 -1.19; O 1.41 -0.73 -2.99; Ga 1.83 1.25 -2.62; O -1.35 -1.57 2.80", "imaginary_wavenumber_cm⁻¹": 120, "over_the_lowest_site_eV": {"r²SCAN": 1.25, "HSE06": 1.48, "DD-PBE0": 1.58, "HISS": 1.85, "HSE06, relaxed": 1.5}, "prefactor_from_r²SCAN's_lowest_site_THz": {"100 °C": 400.0, "200 °C": 330.0, "300 °C": 290.0, "400 °C": 270.0}, "share_of_the_network's_resistance_in_r²SCAN": {"100 °C": "0%", "400 °C": "3%"}}], "long-range_barrier_eV": {"r²SCAN": 0.99, "HSE06": 1.18, "DD-PBE0": 1.28, "HISS": 1.52, "HSE06, relaxed": 1.19}, "its_range_across_methods": {"eV": 0.53, "percent_of_their_mean": 43}, "that_barrier_plus_the_lowest_site's_formation_energy_eV": {"r²SCAN": 3.22, "HSE06": 3.57, "DD-PBE0": 4.54, "HISS": 4.76, "HSE06, relaxed": 3.64}, "plainly_relaxed_vacancies_over_the_lowest_site_in_r²SCAN_eV": {"least": 0.11, "median": 1.54}, "level_(+2/0)_between_the_lowest_forms,_from_the_conduction_edge_eV": {"r²SCAN": 0.37, "HSE06": 0.17, "DD-PBE0": -0.23, "HISS": -0.05, "HSE06, relaxed": 0.14}, "diffusivity": {"100 °C": {"log10_of_D_in_cm²/s": {"r²SCAN": -14.3, "HSE06": -16.5, "DD-PBE0": -17.7, "HISS": -21.5, "HSE06, relaxed": -16.9}, "range_in_decades": 7.2, "log10_of_D_at_the_edge": {"r²SCAN": -14.3, "HSE06": -16.5, "DD-PBE0": -24.0, "HISS": -22.9, "HSE06, relaxed": -16.9}}, "200 °C": {"log10_of_D_in_cm²/s": {"r²SCAN": -11.8, "HSE06": -13.4, "DD-PBE0": -14.3, "HISS": -17.3, "HSE06, relaxed": -13.7}, "range_in_decades": 5.5, "log10_of_D_at_the_edge": {"r²SCAN": -11.8, "HSE06": -13.4, "DD-PBE0": -19.3, "HISS": -18.4, "HSE06, relaxed": -13.7}}, "300 °C": {"log10_of_D_in_cm²/s": {"r²SCAN": -10.3, "HSE06": -11.4, "DD-PBE0": -12.1, "HISS": -14.6, "HSE06, relaxed": -11.7}, "range_in_decades": 4.3, "log10_of_D_at_the_edge": {"r²SCAN": -10.3, "HSE06": -11.4, "HSE06, relaxed": -11.7}}, "400 °C": {"log10_of_D_in_cm²/s": {"r²SCAN": -9.1, "HSE06": -10.0, "DD-PBE0": -10.6, "HISS": -12.6, "HSE06, relaxed": -10.2}, "range_in_decades": 3.5, "log10_of_D_at_the_edge": {"r²SCAN": -9.1, "HSE06": -10.0, "DD-PBE0": -14.0, "HISS": -13.4, "HSE06, relaxed": -10.3}}}, "Arrhenius_fit_of_D": {"activation_energy_eV": {"r²SCAN": 0.86, "HSE06": 1.08, "DD-PBE0": 1.18, "HISS": 1.48, "HSE06, relaxed": 1.1}, "log10_of_D0_in_cm²/s": {"r²SCAN": -2.7, "HSE06": -1.9, "DD-PBE0": -1.8, "HISS": -1.6, "HSE06, relaxed": -2.0}}, "notes": ["The defect was undone at 74 minima of charge +2, and the film gained under 0.05 eV at each.", "At 540 eV, 2 of the search's low minima became the same structure as another, which is counted once."], "run_times": ["rough r²SCAN relaxations of a search, in our DFT code, 236 runs (180 atoms): 67 to 1,870 s each on 4 vCPUs (AMD EPYC, Intel Xeon).", "rough r²SCAN searches for saddles, from guesses or nudged elastic bands, with their descents, in our DFT code, 480 runs (179 atoms): 97 to 4,631 s each on 4 vCPUs (AMD EPYC, Intel Xeon).", "r²SCAN relaxation and single point, in our DFT code, 7 runs (179 atoms): 197 to 600 s each on 8 vCPUs (AMD EPYC, Intel Xeon).", "single points in HSE06, DD-PBE0, HISS, with the search for lower states, in our DFT code, 19 runs (179 atoms): 41 to 77 s each on one H100.", "HSE06 relaxation and single point, in our DFT code, 7 runs (179 atoms): 23 to 38 s each on one H100.", "the whole cell's rough r²SCAN force constants, by finite differences, in our DFT code, 19 runs (179 atoms): 139 to 211 s each on one H100.", "r²SCAN saddle search and single point, in our DFT code, 12 runs (179 atoms): 217 to 562 s each on 8 vCPUs (AMD EPYC, Intel Xeon).", "HSE06 saddle search and single point, in our DFT code, 12 runs (179 atoms): 29 to 54 s each on one H100.", "the molecule O₂ in each method, in our DFT code (2 atoms): 44 s on one H200."]}